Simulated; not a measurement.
{"material": "P6₃mc InN(0001)A on R-3m GeSb₂Te₄(0001)", "family": "junctions of semiconductors and insulators", "design": {"substrate": "GeSb2Te4", "film": "InN", "fit": 1}, "method": "One abrupt interface between two stoichiometric slabs in vacuum, at 0 K, with the film strained to the substrate. Indices are on the axes of each space group's standard setting. Each crystal was relaxed beforehand in r²SCAN+rVV10 in VASP. The learned potential PET-MAD ranked its faces and endings, and with D3 chose the arrangement, and but for magnetic metals and some other magnets set the film's thinning and inner displacements and each slab's far face, which DFT holds as they are. r²SCAN+rVV10 in our DFT code (PAW, 480 eV, dipole correction) relaxed up to 6 Å on each side of the interface, and the same atoms of each slab alone, for up to three pairs of endings. The values are those of the pair with the highest work of separation less the cost of its two cuts, which is the potential's less what the bare slabs gain in DFT. Band edges are those of the unstrained bulk crystals in HSE06, plus any spin–orbit shift, lined up by the atoms' potentials in each slab's middle, and followed to the interface along any field there. The spin–orbit shifts of GeSb₂Te₄ and InN are HSE06's own, on that build. They're how far the whole zone's edges move, against the mean potential, when the coupling is turned on.", "check_against_measurements": {"summary": "The valence offsets were compared with published measurements on 103 pairs, whatever face was measured, and the conduction offsets on 40, many of them derived from measured gaps. They were 0.91 and 0.93 eV off (root mean square). Half of the valence offsets were within 0.38 eV, but 19 missed by over 1 eV, and the worst by 3.9 eV. Sorted afterwards, those with a face that is said to be made neutral by a partly filled plane, or with a warning of a field, did no better than predicting no change, and those with a gap of over 6 eV were about 1.2 eV off. The work and the dipole are unchecked. About a fifth of the library was added after this comparison: most of its magnets, ordered alloys and semimetals, every crystal of over 24 atoms, and those with Pr, Nd or a noble gas.", "properties": {"valence offset": {"bar": "missed, with a mean error in a change of 0.92 eV, against a bar of 0.35 and 1.76 for predicting no change", "least_change_taken_as_resolved": "0.95 eV"}, "conduction offset": {"bar": "missed, with a mean error in a change of 0.70 eV, against a bar of 0.35 and 1.42 for predicting no change", "least_change_taken_as_resolved": "0.95 eV"}}}, "known_limit": "Our DFT code often warns that a k-mesh, which is shifted off Γ, lacks the crystal's symmetry. For 107 bulk crystals with that warning, the HSE06 gaps were within 0.1 eV of VASP's. Its effect on the slabs is untested.", "warnings": ["GeSb₂Te₄ is a small ordered cell, which stands for a crystal whose mixed atoms are usually disordered. Its gap and band edges may differ from a random one's by a few tenths of an eV.", "Nothing tests how far the two crystals would react in time, or whether this interface could be grown. Other faces, endings or oxygen contents can give very different values."], "caution": "Some of these results are doubtful; see the notes after them.", "substrate": {"formula": "GeSb2Te4", "space_group": "R-3m", "lattice_lengths_A": [4.26, 4.26, 41.25], "face": "(0001)", "cells_in_the_ending": 1, "outer_planes_before_relaxing": "Te, Sb at 1.7 Å", "on_the_relaxed_bare_face": "each element's outermost atom lies at a depth of 0.0 Å for Te, 1.7 Å for Sb and 5.4 Å for Ge", "hse06_gap_eV": 0.12, "r2scan_rvv10_gap_without_spin_orbit_coupling_eV": 0.31, "spin_orbit_coupling_included": true, "bare_ionisation_energy_eV": 4.57, "bare_electron_affinity_eV": 4.44}, "film": {"formula": "InN", "space_group": "P6_3mc", "lattice_lengths_A": [3.54, 3.54, 5.723], "face": "(0001)A", "cells_in_the_ending": 4, "outer_planes_before_relaxing": "N, In₄ at 2.2 Å, N₄ at 2.9 Å", "on_the_relaxed_bare_face": "each element's outermost atom lies at a depth of 0.0 Å for N and 1.1 Å for In", "note": "The lattice lengths are the unstrained crystal's, and the bare levels the strained film's.", "hse06_gap_eV": 0.68, "r2scan_rvv10_gap_without_spin_orbit_coupling_eV": 0.04, "spin_orbit_coupling_included": true, "bare_ionisation_energy_eV": null, "bare_electron_affinity_eV": null}, "fit": "4 cells of InN(0001)A on 3 of GeSb₂Te₄(0001), with [2-1-10] along [10-10], in 47.1 Å² and 106 atoms; the film is strained by +4.2% and +4.2% in the plane and −3.5% along its normal", "values": {"valence_offset_eV": null, "conduction_offset_eV": null, "work_of_separation_J_per_m2": 1.06, "shortest_distance_across_A": 2.03, "interface_dipole_eV": null, "alignment": null}, "standard_errors": {"valence_offset_eV": null, "conduction_offset_eV": null, "interface_dipole_eV": null}, "definitions": {"valence_offset_eV": "The film's valence edge less the substrate's.", "conduction_offset_eV": "The film's conduction edge less the substrate's.", "work_of_separation_J_per_m2": "The energy to part the interface into two relaxed slabs, with the film still strained.", "shortest_distance_across_A": "The shortest distance between an atom of the substrate and one of the film.", "interface_dipole_eV": "How far joining raises the film's levels against the substrate's, from where a common vacuum level puts them.", "standard_errors": "Rough allowances for tied endings, a field in a slab, charge in r²SCAN's bands or a semimetal's gap on the k-mesh. They aren't statistical, and leave out the method's own error."}, "search": ["the learned potential PET-MAD, with D3's dispersion, relaxed 32 placings of 2 pairs of endings, and has a work of separation of 1.14 J/m² for this one", "GeSb₂Te₄ ends, before relaxing and in one cell of its face, in Te, Sb at 1.7 Å", "InN(0001)A is made neutral by a partly filled outer plane, and ends, before relaxing and in 4 cells of its face, in N, In₄ at 2.2 Å, N₄ at 2.9 Å"], "other_endings": null, "bonding": "shortest distance across 2.03 Å (N–Te, the film's atom first); contacts within 1.17 times their covalent radii and 0.7 Å of both atoms' shortest: N–Te 2.1 per nm² at 2.03 Å, N–Sb 2.1 per nm² at 2.03 Å, In–Te 4.2 per nm² at 3.01–3.02 Å", "structure": {"cell_A": [[0.0, 7.378, 0.0], [-6.39, -3.689, 0.0], [0.0, 0.0, 60.48]], "symbols": "Te Sb Te Ge Te Sb Te Te Sb Te Ge Te Sb Te Te Sb Te Ge Te Sb Te Te Sb Te Ge Te Sb Te Te Sb Te Ge Te Sb Te Te Sb Te Ge Te Sb Te N N N In In In In N N N N In In In In N N N N In In In In N N N N In In In In N N N N In In In In N N N N In In In In N N N N In In In In N N N N In In In In N", "substrate_atoms": 42, "positions_from_the_learned_potential_A": [[-4.26, 2.46, 6.73], [-2.12, 1.23, 8.43], [-4.26, 0.0, 10.44], [-4.26, 2.46, 12.09], [-2.13, 1.23, 13.78], [-2.13, 3.69, 15.79], [-4.26, 2.46, 17.49], [-2.13, 1.23, 20.45], [-4.26, 0.0, 22.15], [-4.26, 2.46, 24.15], [-2.13, 1.23, 25.84], [-2.1, 3.66, 27.52], [-4.27, 2.47, 29.3], [-2.38, 1.05, 31.28], [-6.39, -1.23, 6.73], [-4.25, 4.92, 8.43], [-6.39, -3.69, 10.44], [-6.39, -1.23, 12.09], [-4.26, 4.92, 13.78], [-4.26, -0.0, 15.79], [-6.39, -1.23, 17.49], [-4.26, -2.46, 20.45], [-6.39, -3.69, 22.15], [-6.39, -1.23, 24.15], [-4.26, -2.46, 25.84], [-4.27, -0.0, 27.55], [-6.37, -1.29, 30.34], [-3.61, 4.58, 31.46], [-2.13, 6.15, 6.73], [-6.38, 1.23, 8.43], [-2.13, 3.69, 10.44], [-2.13, 6.15, 12.09], [-0.0, 4.92, 13.78], [-0.0, 7.38, 15.79], [-2.13, 6.15, 17.49], [-0.0, 4.92, 20.45], [-2.13, 3.69, 22.15], [-2.13, -1.23, 24.15], [-0.0, 4.92, 25.84], [-6.39, -3.67, 27.53], [-2.13, -1.22, 29.33], [-6.35, 1.48, 31.29], [-2.49, 0.24, 53.73], [-2.49, 3.99, 53.75], [-5.74, 2.11, 53.74], [-1.7, 2.12, 53.3], [-1.44, 5.8, 53.34], [-4.5, 3.72, 53.3], [-4.51, 0.5, 53.3], [-1.41, 2.12, 51.16], [-1.44, 5.8, 51.12], [-4.65, 3.98, 51.16], [-4.65, 0.25, 51.16], [-2.49, 0.24, 50.6], [-2.49, 3.99, 50.59], [-5.73, 2.12, 50.6], [-5.7, -1.57, 50.56], [-2.5, 0.27, 48.42], [-2.5, 3.96, 48.42], [-5.7, 2.12, 48.42], [-5.7, -1.57, 48.42], [-1.44, 2.12, 47.84], [-1.44, 5.81, 47.84], [-4.63, 3.96, 47.84], [-4.63, 0.27, 47.84], [-1.44, 2.12, 45.66], [-1.44, 5.81, 45.66], [-4.63, 3.96, 45.66], [-4.63, 0.28, 45.66], [-2.5, 0.27, 45.08], [-2.5, 3.96, 45.08], [-5.7, 2.12, 45.08], [-5.7, -1.57, 45.08], [-2.5, 0.27, 42.9], [-2.5, 3.96, 42.9], [-5.7, 2.12, 42.9], [-5.7, -1.57, 42.9], [-1.44, 2.12, 42.32], [-1.44, 5.81, 42.32], [-4.63, 3.96, 42.32], [-4.63, 0.27, 42.32], [-1.44, 2.12, 40.14], [-1.44, 5.81, 40.14], [-4.63, 3.96, 40.14], [-4.63, 0.28, 40.14], [-2.5, 0.27, 39.56], [-2.5, 3.96, 39.56], [-5.7, 2.12, 39.56], [-5.7, -1.57, 39.56], [-2.5, 0.29, 37.35], [-2.51, 3.97, 37.35], [-5.7, 2.1, 37.36], [-5.69, -1.57, 37.36], [-1.42, 2.13, 36.86], [-1.44, 5.82, 36.88], [-4.65, 3.96, 36.89], [-4.63, 0.27, 36.86], [-1.42, 2.15, 34.63], [-1.45, 5.83, 34.66], [-4.66, 3.92, 34.7], [-4.62, 0.26, 34.63], [-2.49, 0.3, 34.16], [-2.53, 3.98, 34.2], [-5.7, 2.09, 34.17], [-5.68, -1.59, 34.08], [-5.38, -1.93, 31.98]], "relaxed_positions_A": [[-4.26, 2.46, 6.73], [-2.12, 1.23, 8.43], [-4.26, 0.0, 10.44], [-4.26, 2.46, 12.09], [-2.13, 1.23, 13.78], [-2.13, 3.69, 15.79], [-4.26, 2.46, 17.49], [-2.13, 1.23, 20.45], [-4.26, 0.0, 22.15], [-4.26, 2.46, 24.15], [-2.13, 1.23, 25.84], [-2.08, 3.66, 27.52], [-4.29, 2.5, 29.33], [-2.37, 1.03, 31.27], [-6.39, -1.23, 6.73], [-4.25, 4.92, 8.43], [-6.39, -3.69, 10.44], [-6.39, -1.23, 12.09], [-4.26, 4.92, 13.78], [-4.26, 0.0, 15.79], [-6.39, -1.23, 17.49], [-4.26, -2.46, 20.45], [-6.39, -3.69, 22.15], [-6.39, -1.23, 24.15], [-4.26, -2.46, 25.84], [-4.28, -0.01, 27.54], [-6.32, -1.3, 30.33], [-3.55, 4.57, 31.49], [-2.13, 6.15, 6.73], [-6.38, 1.23, 8.43], [-2.13, 3.69, 10.44], [-2.13, 6.15, 12.09], [0.0, 4.92, 13.78], [0.0, 7.38, 15.79], [-2.13, 6.15, 17.49], [0.0, 4.92, 20.45], [-2.13, 3.69, 22.15], [-2.13, -1.23, 24.15], [0.0, 4.92, 25.84], [-6.39, -3.67, 27.52], [-2.15, -1.21, 29.31], [-6.32, 1.52, 31.29], [-2.49, 0.24, 53.79], [-2.49, 3.99, 53.81], [-5.74, 2.11, 53.8], [-1.71, 2.12, 53.36], [-1.45, 5.8, 53.4], [-4.51, 3.72, 53.36], [-4.51, 0.5, 53.36], [-1.42, 2.12, 51.22], [-1.44, 5.81, 51.18], [-4.65, 3.99, 51.22], [-4.65, 0.25, 51.21], [-2.49, 0.25, 50.66], [-2.49, 3.99, 50.65], [-5.74, 2.12, 50.65], [-5.7, -1.57, 50.62], [-2.51, 0.28, 48.48], [-2.51, 3.96, 48.48], [-5.7, 2.12, 48.48], [-5.7, -1.57, 48.48], [-1.44, 2.12, 47.89], [-1.44, 5.81, 47.89], [-4.64, 3.96, 47.89], [-4.64, 0.28, 47.89], [-1.44, 2.12, 45.71], [-1.44, 5.81, 45.71], [-4.64, 3.97, 45.71], [-4.64, 0.28, 45.71], [-2.51, 0.28, 45.14], [-2.51, 3.96, 45.14], [-5.7, 2.12, 45.14], [-5.7, -1.57, 45.14], [-2.51, 0.28, 42.96], [-2.51, 3.96, 42.96], [-5.7, 2.12, 42.96], [-5.7, -1.57, 42.96], [-1.44, 2.12, 42.37], [-1.44, 5.81, 42.37], [-4.64, 3.96, 42.37], [-4.64, 0.28, 42.37], [-1.44, 2.12, 40.19], [-1.44, 5.81, 40.19], [-4.64, 3.97, 40.19], [-4.64, 0.28, 40.19], [-2.51, 0.28, 39.62], [-2.51, 3.96, 39.62], [-5.7, 2.12, 39.62], [-5.7, -1.57, 39.62], [-2.5, 0.29, 37.41], [-2.51, 3.97, 37.4], [-5.71, 2.1, 37.42], [-5.7, -1.57, 37.42], [-1.42, 2.13, 36.88], [-1.45, 5.82, 36.91], [-4.65, 3.95, 36.92], [-4.64, 0.26, 36.88], [-1.42, 2.15, 34.66], [-1.45, 5.83, 34.7], [-4.67, 3.92, 34.73], [-4.63, 0.26, 34.67], [-2.5, 0.3, 34.18], [-2.53, 3.98, 34.24], [-5.71, 2.09, 34.19], [-5.68, -1.6, 34.08], [-5.32, -1.96, 31.97]], "largest_force_eV_per_A": 0.035}, "notes_on_the_results": {"warnings": ["Spin–orbit coupling may close or invert GeSb₂Te₄'s gap, so its edges may be out by a few tenths of an eV.", "The slab of InN carries a field. The values are less sure for that.", "Alone, the slab of InN has states deep in its gap, as a face that isn't fully reconstructed does. Its bare levels, the dipole and the work may therefore be far from a real surface's, and so may the line-up where the crystals hardly bond.", "r²SCAN all but closes InN's gap, so its edges are less sure.", "Alone, the slab of InN has rearranged, moving an atom of N by 2.3 Å. Its bare levels are that slab's, and the work is measured against it.", "The comparison with measurements had no search of the whole zone, and took every spin–orbit shift from r²SCAN, so it doesn't test how the edges of GeSb₂Te₄ and InN are found here."], "why_null": "Values of valence_offset_eV, conduction_offset_eV, interface_dipole_eV, alignment, other_endings, bare_ionisation_energy_eV and bare_electron_affinity_eV that aren't known to be sound are left out."}, "run_times": ["structure search with the learned potential PET-MAD and D3 (106 atoms): 276 s on 16 vCPUs (AMD EPYC).", "r²SCAN+rVV10 potentials and edges of a bulk crystal in our DFT code, 2 runs (4 to 7 atoms): 4 to 18 s each on 16 vCPUs (AMD EPYC, Intel Xeon).", "HSE06 band edges of a bulk crystal in our DFT code, 2 runs (4 to 7 atoms): 6 to 31 s each on 16 vCPUs (AMD EPYC).", "r²SCAN+rVV10 relaxation of a slab in our DFT code, 5 runs (42 to 106 atoms): 52 to 1,831 s each on 16 vCPUs (AMD EPYC, Intel Xeon).", "r²SCAN+rVV10 single point of a slab in our DFT code, 5 runs (42 to 106 atoms): 41 to 630 s each on 16 vCPUs (AMD EPYC, Intel Xeon).", "HSE06 band edges of GeSb₂Te₄, at listed points and over the zone, in our DFT code (7 atoms): 35 s on 16 vCPUs (Intel Xeon).", "HSE06 band edges of GeSb₂Te₄ over the zone, without and with spin–orbit coupling, each started from r²SCAN, in our DFT code (7 atoms): 131 s on 16 vCPUs (Intel Xeon).", "HSE06 band edges of InN, at listed points and over the zone, in our DFT code (4 atoms): 10 s on 16 vCPUs (AMD EPYC).", "HSE06 band edges of InN over the zone, without and with spin–orbit coupling, each started from r²SCAN, in our DFT code (4 atoms): 100 s on 16 vCPUs (Intel Xeon)."]}